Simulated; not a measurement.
{"formula": "Sr6GaRu2O12", "space_group": "C2/m", "property": "a calculation that gave no result", "of": {"calculation": "a sum over the Fermi surface"}, "method": {"name": "a sum over the Fermi surface, for the crystal as relaxed in r²SCAN", "program": "dft"}, "notes": ["The remaining notes are on the crystal's structure and ground state.", "Without a U, r²SCAN can turn an insulating oxide or halide with moments into a metal.", "r²SCAN can give a metal moments that are too large, or that the real one lacks, and can choose the wrong order."], "caution": "The crystal's structure or ground state is in some doubt; see the notes after the results.", "structure": {"cell": {"a": 16.645, "b": 5.549, "c": 6.812, "beta": 114}, "sites": [["Sr", "4i", 0.1154, 0, 0.7093], ["Sr", "4i", 0.2109, 0, 0.2858], ["Sr", "4i", 0.4523, 0, 0.7158], ["Ga", "2a", 0, 0, 0], ["Ru", "4i", 0.3337, 0, 0.0006], ["O", "4e", 0.25, 0.25, 0], ["O", "4i", 0.0529, 0, 0.3166], ["O", "4i", 0.2794, 0, 0.681], ["O", "4i", 0.3857, 0, 0.3191], ["O", "8j", 0.0839, 0.2528, -0.0003]], "relaxed_in": "r²SCAN", "starting_structure": "a guess, made by putting other elements into another crystal's structure, and relaxing or resizing it with learned potentials"}, "ground_state": {"method": "r²SCAN", "program": "dft", "energy_above_hull_meV_per_atom": 1, "magnetic_order": "ferromagnetic", "kind_of_order_is_decided_in_this_method": false}, "notes_on_the_results": {"notes": ["The sums over the Fermi surface didn't settle. Its pockets are too small for the densest k-meshes that were used.", "The remaining notes are on the crystal's structure and ground state.", "The magnetic order is undecided, since the lowest states are too close to rank with confidence.", "The ground state leaves out spin–orbit coupling, which is strong on Ru, and can change or remove the moments, and with them the order and any gap."]}, "run_times": {"this_calculation": ["r²SCAN single point with band energies, 39 runs (21 atoms, 320 k-points, spin-polarised): from 50 s (bands at 70 k-points) to 2.4 min (bands at 526 k-points) on 16 vCPUs (AMD EPYC), summing to 57 min.", "BoltzTraP2, band interpolation and Boltzmann transport, 4 runs (21 atoms, 4 bands): from 3 s (70 irreducible k-points) to 11 s (1,566 irreducible k-points) on 4 vCPUs (AMD EPYC), summing to 20 s.", "BoltzTraP2, band interpolation and Boltzmann transport, 2 runs (21 atoms, 4 bands): 48 s (4,734 irreducible k-points) and 11 min (13,394 irreducible k-points) on 32 vCPUs (Intel Xeon).", "Together these used 22 vCPU-hours."]}}